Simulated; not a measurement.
{"formula": "Ca7Ni4Si13", "space_group": "P4/m", "property": "Bader charges", "method": {"name": "r²SCAN, with Bader's analysis of the density", "program": "our DFT code", "known_error": "In our tests on over 100 crystals, our DFT code's and VASP's mean charges of an element differed by 0.01 e in the median, and by about 0.3 e at most, in perchlorates, where our DFT code's match a calculation with all the electrons."}, "notes": ["Sites are numbered by element in the order of the structure's list, and are given only where an element's atoms differ by 0.05 e or more.", "A Bader charge is not an oxidation state: in a salt it's usually smaller, and in an alloy it also counts how the atoms share the space.", "Our own script averages the atoms' charges, and gives any maximum of the density on a bond between two like atoms of a non-metal or metalloid to those atoms.", "Electrons between the atoms, as in an electride, count as an atom's unless the density has a maximum there."], "structure": {"cell": {"a": 9.96, "c": 4.24}, "sites": [["Ca", "1a", 0, 0, 0], ["Ca", "2f", 0, 0.5, 0.5], ["Ca", "4k", 0.3311, 0.3363, 0.5], ["Ni", "4j", 0.1128, 0.2791, 0], ["Si", "1c", 0.5, 0.5, 0], ["Si", "4j", 0.1172, 0.7164, 0], ["Si", "4j", 0.2119, 0.4967, 0], ["Si", "4k", 0.0652, 0.1889, 0.5]], "relaxed_in": "r²SCAN", "starting_structure": "a guess, made by putting other elements into another crystal's structure, and relaxing or resizing it with learned potentials"}, "values": {"mean_charges_e": {"Ca": 1.32, "Ni": -0.74, "Si": -0.48}, "charges_of_unlike_sites_e": {"Ca1": 1.29, "Ca2": 1.36, "Ca3": 1.31, "Si1": -0.9, "Si2": -0.2, "Si3": -0.95, "Si4": -0.21}, "mean_basin_volumes_Å3": {"Ca": 12.6, "Ni": 15.4, "Si": 20.8}}, "ground_state": {"method": "r²SCAN", "program": "our DFT code", "energy_above_hull_meV_per_atom": 109, "magnetic_order": "none"}, "run_times": {"this_property": ["Our DFT code, r²SCAN single point with Bader charges (24 atoms, 216 k-points): 51 s on 16 vCPUs (Intel Xeon)."]}}